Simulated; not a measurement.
{"reaction": "Ni(CH2CHCH2)Cp + CH3OH → Ni(CH3O)Cp + CH3CHCH2", "what": "Protolysis in the gas: the CH3O of CH3OH takes the place of CH2CHCH2 on Ni, and that leaves with its H.", "abbreviations": {"Cp": "cyclopentadienyl, C5H5", "CH2CHCH2": "allyl"}, "about": "One reaction of two uncharged molecules in the gas. The first is a precursor for atomic layer or chemical vapour deposition, a fragment of one or the product of its earlier exchanges, and the other a co-reactant, etchant, by-product or radical that it may meet. Such reactions run where doses overlap, and are only analogues of those on a surface. The reaction was listed by rule, so the same pair may react faster in another way, and its molecules may never have been made. Each is taken as a monomer, though some, such as BH3 and many of Al's, dimerise. Formulas show which atoms are joined, and no multiple bonds.", "method": {"program": "PySCF 2.15.1, in Gaussian basis sets with density fitting. Elements beyond Kr have scalar-relativistic core potentials, and lighter ones no relativity.", "search": "The learned potential OrbMol-v2 searched each molecule's shapes, conformers and spins. It sought the path from random guesses with the bonds half made, and by drawing the free molecules together, and followed each saddle down on both sides. Isomers of one complex are taken to interconvert freely.", "structures": "The lowest few forms of each molecule and the lowest path's saddles were relaxed in ωB97X-D3(BJ), in def2-TZVP with def2-SVP on C and H. So were that path's intermediates, and the reactants' complex and the deepest one where the potential binds them by over 34 kJ/mol, in one whole spin. That functional also gave the harmonic vibrations (by finite differences), the dipoles, the Mayer bond orders and the Hirshfeld charges, whose free atoms are spherical, spin-restricted Hartree–Fock ones.", "energies": "Single points on those structures in def2-TZVPD, with no counterpoise correction. ωB97M-V is the main method, and each molecule has the spin that is lowest in it. Open shells are unrestricted, and so is a singlet saddle, pair's complex or molecule with a partly filled d shell, where ωB97X-D3(BJ) finds that lower. Those states were tested for stability only in that functional, from which the others start. The d⁰ molecules of Cr, Ru and Os were tested too, unless a doubt says otherwise, but are taken as open shells only where all four functionals prefer that by 8 kJ/mol or more, since exact exchange favours it. Other singlet molecules are restricted and untested. r²SCAN has no exact exchange, and usually puts barriers too low. Spin–orbit coupling is left out, but for the levels of free O, OH and halogen atoms, which are from separate first-order PBE0 runs in our DFT code.", "thermal_terms": "Ideal gases at 1 bar, of rigid rotors with unscaled harmonic vibrations, each in one conformer. The entropy of modes under about 100 cm⁻¹ is damped by Grimme's formula. All the methods share these terms.", "rates": "Transition-state theory from the free reactants over each saddle, with Eckart's tunnelling. That is in series with their meeting, as hard spheres 5 Å across, and with the products' parting, by detailed balance with such a meeting (or for a single product, with its falling apart at kT/h). They're forward rates, in the limit of high pressure, with any complex in a steady state. An error of 10 kJ/mol changes one eightfold at 300 °C. The shared entropies' error can be tenfold too, and isn't in the spread."}, "known_errors": ["Against measurements on small molecules, ωB97M-V missed three of our five marks. Its reaction enthalpies are off by 7 kJ/mol on average (8%) in 27 cases with no transition metal, which passed, and by 20 (24%) in 14 with one, which missed. Its 16 rates of abstraction are off threefold on average, which passed. Its 12 other rates are off twentyfold, and their changes between like cases by 106%, which missed. The worst are its only two of transition metals: Ti(NMe2)4 with NH3 is ten million times too slow, for no known reason, and Fe(CO)4 with H2, which changes spin, 20,000 times too fast. Its 20 activation energies are off by 7 kJ/mol (42%), which missed. In that order CCSD(T), which lacks that Ti case, is off by 6%, 16%, elevenfold, eightfold and 21%. Four more cases have no calculated rate. Nearly all the rates are of silanes and germanes, and none is of Mo, W, Ru, Rh or Ir, nor of an exchange between centres, a silylation, an addition to an oxo or a transfer of O.", "In 47 random cases with a rate, most of them small, a separate search from other random starts gave one over ten times higher in 1 (2%), by 300,000 times, and over ten times lower in 2.", "DFT refines only the potential's lowest saddle for a stage, unless that fails. "], "molecules": {"Ni(CH2CHCH2)Cp": {"spin": "singlet", "reacting_bonds": ["Ni–C 1.94 Å, order 0.55; summed over that group's 3 donor atoms, 1.96"], "charges_e": ["Ni +0.10"], "dipole_D": 0.98, "symmetry_number": 1}, "CH3OH": {"spin": "singlet", "reacting_bonds": ["H–O 0.96 Å, order 0.98"], "dipole_D": 1.78, "symmetry_number": 1}, "Ni(CH3O)Cp": {"spin": "triplet", "reacting_bonds": ["Ni–O 1.74 Å, order 0.97"], "charges_e": ["Ni +0.31"], "dipole_D": 1.29, "symmetry_number": 1}, "CH3CHCH2": {"spin": "singlet", "reacting_bonds": ["H–C 1.10 Å, order 0.96"], "dipole_D": 0.39, "symmetry_number": 1}}, "reaction_enthalpy_at_298_K_kJ_mol": {"ωB97M-V": 13.4, "PW6B95-D3(BJ)": 10.5, "PBE0-D3(BJ)": 14.1, "r²SCAN-D4": 45.5, "range": "35.0 kJ/mol, 168% of their mean size", "signs": "agree"}, "of_which_zero_point_kJ_mol": -4.1, "reaction_entropy_at_298_K_J_mol_K": 53.1, "ωB97M-V_reaction_free_energy_at_1_bar_kJ_mol": {"100 °C": -5.9, "200 °C": -10.3, "300 °C": -14.5, "400 °C": -18.6}, "paths": [{"whole_spin": "singlet", "tries": 160, "path": "The lowest found. A lower one may exist.", "stages": [{"saddle_between": "the reactants' complex and the products' complex, by descents on the potential, whose saddle is like this one", "imaginary_mode_cm-1": "1419i", "enthalpy_over_the_free_reactants_at_298_K_kJ_mol": {"ωB97M-V": 67.8, "PW6B95-D3(BJ)": 68.9, "PBE0-D3(BJ)": 56.5, "r²SCAN-D4": 54.4, "range": "14.5 kJ/mol, 23% of their mean size", "signs": "agree"}, "of_which_zero_point_kJ_mol": -9.9, "entropy_at_298_K_J_mol_K": -157.9, "parting": ["Ni–C 2.06 Å, order 0.62; summed over that group's 3 donor atoms, 0.94", "H–O 1.25 Å, order 0.38"], "forming": ["Ni–O 1.89 Å, order 0.56", "H–C 1.36 Å, order 0.56"], "charge_on_the_first_reactants_atoms_e": 0.04, "spin_on_them": 0.02, "structure_Å": "Ni 0.00 0.00 0.00; C -3.00 -0.83 0.86; H -2.98 -1.46 1.76; H -3.96 -0.83 0.33; C -2.29 0.39 0.94; H -2.62 1.22 0.29; C -1.09 0.59 1.64; H -0.85 -0.12 2.44; H -0.76 1.62 1.82; C 2.14 0.01 -0.31; H 2.83 -0.72 0.13; C 1.43 -0.13 -1.55; H 1.49 -1.00 -2.21; C 0.69 1.06 -1.80; H 0.06 1.25 -2.67; C 0.81 1.87 -0.65; H 0.33 2.83 -0.49; C 1.73 1.23 0.26; H 2.04 1.63 1.23; C -0.28 -2.80 0.32; H 0.78 -2.89 0.03; H -0.34 -2.76 1.42; H -0.81 -3.71 -0.02; O -0.86 -1.66 -0.28; H -2.01 -1.42 0.15"}], "lowest_complexes_found": [{"what": "the products' complex", "enthalpy_over_the_free_reactants_at_298_K_kJ_mol": {"ωB97M-V": -3.3, "PW6B95-D3(BJ)": 0.8, "PBE0-D3(BJ)": -0.6, "r²SCAN-D4": -14.5, "range": "15.3 kJ/mol, of values near zero", "signs": "too near zero to tell"}, "entropy_at_298_K_J_mol_K": -161.2, "parting": ["Ni–C 2.03 Å, order 0.62; summed over that group's 3 donor atoms, 1.18", "H–O 2.46 Å, order 0.00"], "forming": ["Ni–O 1.82 Å, order 0.80", "H–C 1.10 Å, order 0.95"], "charge_on_the_first_reactants_atoms_e": 0.24}]}, {"whole_spin": "triplet", "tries": 176, "path": "The lowest found. A lower one may exist.", "stages": [{"saddle_between": "the reactants' complex and the products' complex, by descents on the potential, whose saddle is like this one", "imaginary_mode_cm-1": "1372i", "enthalpy_over_the_free_reactants_at_298_K_kJ_mol": {"ωB97M-V": 59.8, "PW6B95-D3(BJ)": 61.6, "PBE0-D3(BJ)": 47.4, "r²SCAN-D4": 73.2, "range": "25.8 kJ/mol, 43% of their mean size", "signs": "agree"}, "of_which_zero_point_kJ_mol": -12.7, "entropy_at_298_K_J_mol_K": -132.9, "parting": ["Ni–C 2.17 Å, order 0.54; summed over that group's 3 donor atoms, 0.74", "H–O 1.20 Å, order 0.42"], "forming": ["Ni–O 1.92 Å, order 0.50", "H–C 1.42 Å, order 0.52"], "charge_on_the_first_reactants_atoms_e": 0.04, "spin_on_them": 1.89, "structure_Å": "Ni 0.00 0.00 0.00; C -3.02 -0.93 1.26; H -2.81 -1.19 2.31; H -3.98 -1.31 0.88; C -2.58 0.33 0.80; H -3.08 0.72 -0.10; C -1.46 1.03 1.23; H -1.06 0.80 2.23; H -1.33 2.07 0.90; C 2.15 -0.11 -0.45; H 2.81 -0.83 0.04; C 1.44 -0.31 -1.66; H 1.44 -1.22 -2.26; C 0.67 0.87 -1.92; H 0.01 1.03 -2.77; C 0.95 1.81 -0.88; H 0.51 2.80 -0.79; C 1.84 1.20 0.04; H 2.23 1.65 0.95; C -0.48 -2.95 -0.36; H 0.60 -3.17 -0.29; H -1.02 -3.78 0.13; H -0.77 -2.94 -1.43; O -0.78 -1.73 0.28; H -1.91 -1.56 0.65"}]}], "rates": {"whole_spin": "triplet", "°C": [100, 200, 300, 400], "log10_rate_constant_cm3_per_molecule_and_s": {"ωB97M-V": [-21.2, -19.6, -18.5, -17.6], "PW6B95-D3(BJ)": [-21.5, -19.8, -18.6, -17.8], "PBE0-D3(BJ)": [-19.5, -18.2, -17.3, -16.7], "r²SCAN-D4": [-23.2, -21.1, -19.7, -18.7], "range": [3.7, 2.9, 2.4, 2.0]}, "ωB97M-V_log10_chance_per_collision": [-11.9, -10.3, -9.2, -8.4], "ωB97M-V_limited_at_300_°C_by": "a saddle", "ωB97M-V_tunnelling_factor_at_the_highest_saddle": [3.9, 2.3, 1.7, 1.5]}, "doubts": ["Some of these results are doubtful; see the notes after them."], "notes_on_the_results": {"doubts": ["CCSD(T) is unsure for Ni(CH2CHCH2)Cp, whose T1 diagnostic is 0.048.", "The singlet saddle mixes spins (⟨S²⟩ is 0.21 in ωB97M-V, for 0), so one determinant describes it poorly, and nothing was projected out.", "The rate is the triplet path's, which the reactants in their lowest spins can reach only by a change of spin. That crossing wasn't calculated, and can make it far slower.", "The singlet path, which the reactants enter with no crossing, gives a log10 rate constant of -20.4 at 300 °C in ωB97M-V, which is what would remain if they never crossed on the way in."]}, "run_times": ["search over shapes, conformers and spins, with the learned potential OrbMol-v2, 4 runs (6 to 19 atoms): 12 to 191 s each on 4 vCPUs (AMD EPYC).", "ωB97X-D3(BJ) relaxations and vibrations, and single points in four functionals, in PySCF, 2 runs (16 to 19 atoms): 1,217 to 1,605 s each on 8 vCPUs (Intel Xeon).", "ωB97X-D3(BJ) relaxations and vibrations, and single points in four functionals, in PySCF, 2 runs (6 to 9 atoms): 31 to 117 s each on 4 vCPUs (AMD EPYC).", "search for a reaction's path, with the learned potential OrbMol-v2, 4 runs (25 atoms): 570 to 1,409 s each on 16 vCPUs (AMD EPYC, Intel Xeon).", "ωB97X-D3(BJ) saddle search and vibrations, and single points in four functionals, in PySCF, 2 runs (25 atoms): 7,344 to 7,616 s each on 8 vCPUs (AMD EPYC, Intel Xeon).", "ωB97X-D3(BJ) relaxation of a complex, its vibrations, and single points in four functionals, in PySCF (25 atoms): 4,382 s on 8 vCPUs (AMD EPYC).", "CCSD(T) in a triple-zeta basis, and MP2 in that and a quadruple-zeta one, in PySCF (19 atoms): 6,221 s on 32 vCPUs (AMD EPYC).", "CCSD(T) in a triple-zeta basis, and MP2 in that and a quadruple-zeta one, in PySCF, 2 runs (6 to 9 atoms): 21 to 78 s each on 4 vCPUs (AMD EPYC, Intel Xeon).", "CCSD(T) in PySCF, with no result as it passed its time limit: 24,004 s on 32 vCPUs (Intel Xeon).", "CCSD(T) in PySCF, with no result as it passed its time limit: 24,004 s on 60 vCPUs (AMD EPYC)."]}